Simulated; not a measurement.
{"material": "P-31m Ta₂N(10-10) on P2₁/m ZrS₃(001)", "family": "metals on semiconductors and insulators", "design": {"substrate": "ZrS3", "film": "Ta2N", "fit": 1}, "method": "One abrupt interface between two stoichiometric slabs in vacuum, at 0 K, with the film strained to the substrate. Indices are on the axes of each space group's standard setting. Each crystal was relaxed beforehand in r²SCAN+rVV10 in VASP. The learned potential PET-MAD ranked its faces and endings, and with D3 chose the arrangement, and but for magnetic metals and some other magnets set the film's thinning and inner displacements and each slab's far face, which DFT holds as they are. r²SCAN+rVV10 in our DFT code (PAW, 480 eV, dipole correction) relaxed up to 6 Å on each side of the interface, and the same atoms of each slab alone, for up to three pairs of endings. The values are those of the pair with the highest work of separation less the cost of its two cuts, which is the potential's less what the bare slabs gain in DFT. Band edges are those of the unstrained bulk crystals in HSE06, plus any spin–orbit shift from r²SCAN in VASP, lined up by the atoms' potentials in each slab's middle, and followed to the interface along any field there.", "check_against_measurements": {"summary": "The barriers were compared with published measurements on 249 pairs, whatever face was measured and with a pair's two barriers related by its measured gap, and were 0.45 eV off for electrons and 0.53 for holes (root mean square), with the largest misses on wide gaps. Their differences between two substrates under one metal beat predicting none, though for electrons only narrowly without the gaps of over 5 eV, but those between two metals on one substrate didn't: they were 0.44 eV off against 0.38, though 70% of those measured at 0.2 eV or more had the right sign. The works were compared with those of 62 pairs, mostly from liquid drops on ceramics or glass and then raised by 28% (the median by which the solid metals' calculated surface energies exceed their liquids' measured surface tensions), and were 0.76 J/m² too high on average, most of all on nitrides, SiC and diamond, and their differences were worse than predicting none (1.04 against 0.54 J/m²). The dipole is unchecked. Where two metals' barriers were calculated to differ by 0.65 eV or more, the measured difference was typically a third of that, so a ranking of metals is the calculation's, and may not hold in real contacts. The 25 electron barriers that were calculated at 0.6 eV or less, with 1.5 eV or more for holes, were 0.5 eV too low on average. About a fifth of the library was added after this comparison: most of its magnets, ordered alloys and semimetals, every crystal of over 24 atoms, and those with Pr, Nd or a noble gas. Eleven electron barriers with those metals, seven of them Cr's, were then 0.77 eV off, or 0.43 without Cr on BN, which was 2.2 eV too low. Three more were stopped unfinished.", "properties": {"electron barrier": {"bar": "missed, with an error in a change of substrate of 0.63 eV, against a bar of 0.40 and 1.31 for predicting no change", "least_change_taken_as_resolved": "0.65 eV"}, "hole barrier": {"bar": "missed, with an error in a change of substrate of 0.80 eV, against a bar of 0.40 and 1.71 for predicting no change", "least_change_taken_as_resolved": "0.8 eV"}}, "failed": {"a barrier's change between two metals on one substrate": "an error of 0.44 eV, against a bar of 0.40 and 0.38 for predicting no change", "work of separation": "an error in a change of 1.04 J/m², against a bar of 0.45 and 0.54 for predicting no change"}}, "known_limit": "Against measurements of liquid metals on crystals with a gap, this method's works of separation did worse than predicting no change. They are those of ideal, clean faces, and can be many times the measured ones, above all on diamond, SiC and nitrides.", "warnings": ["Nothing tests how far the two crystals would react in time, or whether this interface could be grown. Other faces, endings or oxygen contents can give very different values."], "caution": "Some of these results are doubtful; see the notes after them.", "substrate": {"formula": "ZrS3", "space_group": "P2_1/m", "lattice_lengths_A": [5.143, 3.637, 9.022], "face": "(001)", "cells_in_the_ending": 1, "outer_planes_before_relaxing": "S₂, Zr at 1.6 Å, S at 2.5 Å", "on_the_relaxed_bare_face": "each element's outermost atom lies at a depth of 0.0 Å for S and 1.6 Å for Zr", "hse06_gap_eV": 1.97, "r2scan_rvv10_gap_without_spin_orbit_coupling_eV": 1.43, "spin_orbit_coupling_included": true, "bare_ionisation_energy_eV": 6.6, "bare_electron_affinity_eV": 4.64}, "film": {"formula": "Ta2N", "space_group": "P-31m", "lattice_lengths_A": [5.279, 5.279, 4.923], "face": "(10-10)", "cells_in_the_ending": 1, "outer_planes_before_relaxing": "Ta₂N, Ta₂N at 1.5 Å", "on_the_relaxed_bare_face": "each element's outermost atom lies at a depth of 0.0 Å for N and 0.1 Å for Ta", "note": "The lattice lengths are the unstrained crystal's, and the bare levels the strained film's.", "bare_work_function_eV": 4.2}, "fit": "2 cells of Ta₂N(10-10) on 3 of ZrS₃(001), with [0001] along [100], in 56.1 Å² and 126 atoms; the film is strained by +4.5% and +3.3% in the plane and −3.5% along its normal", "values": {"electron_barrier_eV": 0.2, "hole_barrier_eV": 1.77, "work_of_separation_J_per_m2": 2.0, "shortest_distance_across_A": 2.51, "interface_dipole_eV": -0.64}, "standard_errors": {"electron_barrier_eV": 0.2, "hole_barrier_eV": 0.2, "interface_dipole_eV": 0.2}, "definitions": {"electron_barrier_eV": "The substrate's conduction edge less the Fermi level.", "hole_barrier_eV": "The Fermi level less the substrate's valence edge.", "work_of_separation_J_per_m2": "The energy to part the interface into two relaxed slabs, with the film still strained.", "shortest_distance_across_A": "The shortest distance between an atom of the substrate and one of the film.", "interface_dipole_eV": "How far joining raises the film's levels against the substrate's, from where a common vacuum level puts them.", "standard_errors": "Rough allowances for tied endings, a field in a slab, charge in r²SCAN's bands or a semimetal's gap on the k-mesh. They aren't statistical, and leave out the method's own error."}, "search": ["the learned potential PET-MAD, with D3's dispersion, relaxed 32 placings, and has a work of separation of 2.22 J/m² for this one", "ZrS₃ ends, before relaxing and in one cell of its face, in S₂, Zr at 1.6 Å, S at 2.5 Å", "Ta₂N ends, before relaxing and in one cell of its face, in Ta₂N, Ta₂N at 1.5 Å"], "other_endings": [], "bonding": "shortest distance across 2.51 Å (Ta–S, the film's atom first); contacts within 1.17 times their covalent radii and 0.7 Å of both atoms' shortest: Ta–S 14.3 per nm² at 2.51–2.66 Å", "structure": {"cell_A": [[0.0, 5.143, 0.0], [-10.91, 0.0, 0.0], [0.0, 0.0, 51.2]], "symbols": "S S Zr S S Zr S S S S Zr S S Zr S S S S Zr S S Zr S S S S Zr S S Zr S S S S Zr S S Zr S S S S Zr S S Zr S S S S Zr S S Zr S S S S Zr S S Zr S S S S Zr S S Zr S S Ta Ta N Ta Ta N Ta Ta N Ta Ta N Ta Ta N Ta Ta N Ta Ta N Ta Ta N Ta Ta N Ta Ta N Ta Ta N Ta Ta N Ta Ta N Ta Ta N Ta Ta N Ta Ta N Ta Ta N Ta Ta N", "substrate_atoms": 72, "positions_from_the_learned_potential_A": [[-6.36, 5.06, 6.83], [-6.37, 1.98, 6.83], [-4.55, 0.95, 8.4], [-4.55, 3.52, 9.32], [-6.37, 0.94, 10.27], [-6.36, 3.52, 11.18], [-4.55, 2.47, 12.74], [-4.55, 4.54, 12.76], [-6.36, 1.09, 15.78], [-6.36, 3.15, 15.8], [-4.55, 2.11, 17.36], [-4.55, 4.68, 18.26], [-6.36, 2.11, 19.23], [-6.36, 4.68, 20.13], [-4.55, 3.64, 21.69], [-4.55, 0.56, 21.7], [-6.36, 2.25, 24.72], [-6.36, 4.31, 24.74], [-4.55, 3.27, 26.3], [-4.61, 0.71, 27.24], [-6.37, 3.28, 28.2], [-6.32, 0.73, 29.18], [-4.37, 4.56, 30.41], [-4.45, 1.97, 30.63], [-2.73, 5.06, 6.83], [-2.73, 1.98, 6.83], [-0.91, 0.95, 8.4], [-0.91, 3.52, 9.32], [-2.73, 0.94, 10.27], [-2.73, 3.52, 11.18], [-0.91, 2.47, 12.74], [-0.91, 4.54, 12.76], [-2.73, 1.09, 15.78], [-2.73, 3.15, 15.8], [-0.91, 2.11, 17.36], [-0.91, 4.68, 18.26], [-2.73, 2.11, 19.23], [-2.73, 4.68, 20.13], [-0.91, 3.64, 21.69], [-0.91, 0.56, 21.7], [-2.73, 2.25, 24.72], [-2.73, 4.31, 24.74], [-0.91, 3.27, 26.3], [-0.85, 0.71, 27.21], [-2.72, 3.28, 28.09], [-2.71, 0.77, 29.0], [-1.06, 4.54, 30.39], [-0.98, 2.0, 30.65], [-10.0, 5.06, 6.83], [-10.01, 1.98, 6.83], [-8.18, 0.95, 8.4], [-8.18, 3.52, 9.32], [-10.0, 0.94, 10.27], [-10.0, 3.52, 11.18], [-8.18, 2.47, 12.74], [-8.18, 4.54, 12.76], [-10.0, 1.09, 15.78], [-10.0, 3.15, 15.8], [-8.18, 2.11, 17.36], [-8.18, 4.68, 18.26], [-10.0, 2.11, 19.23], [-10.0, 4.68, 20.13], [-8.18, 3.64, 21.69], [-8.18, 0.56, 21.7], [-10.0, 2.25, 24.72], [-10.0, 4.31, 24.74], [-8.18, 3.27, 26.3], [-8.18, 0.71, 27.34], [-9.99, 3.28, 28.2], [-10.06, 0.73, 29.15], [-8.24, 4.52, 30.68], [-8.21, 1.95, 30.85], [-9.23, 3.49, 44.24], [-1.81, 0.39, 44.24], [-0.06, 4.51, 44.37], [-10.04, 0.74, 42.96], [-1.0, 3.15, 42.95], [-8.24, 1.94, 43.08], [-1.9, 0.65, 41.49], [-9.14, 3.23, 41.5], [-0.06, 4.52, 41.48], [-0.97, 3.24, 39.99], [-10.07, 0.65, 39.99], [-8.25, 4.52, 39.99], [-1.86, 0.7, 38.54], [-9.18, 3.19, 38.54], [-0.06, 1.94, 38.54], [-10.08, 0.64, 37.09], [-0.98, 3.22, 37.06], [-2.79, 4.51, 37.06], [-9.14, 3.21, 35.62], [-1.91, 0.66, 35.54], [-0.08, 4.49, 35.6], [-10.06, 0.71, 34.18], [-0.99, 3.15, 34.11], [-2.79, 1.94, 33.86], [-1.69, 0.43, 32.6], [-9.16, 3.39, 32.74], [-10.87, 4.46, 32.84], [-3.77, 3.49, 44.24], [-7.26, 0.39, 44.24], [-5.52, 4.51, 44.37], [-4.58, 0.74, 42.96], [-6.45, 3.15, 42.95], [-2.79, 1.94, 43.08], [-7.35, 0.65, 41.49], [-3.69, 3.23, 41.5], [-5.52, 4.52, 41.48], [-6.42, 3.24, 39.99], [-4.62, 0.65, 39.99], [-2.79, 4.52, 39.99], [-7.32, 0.7, 38.54], [-3.72, 3.19, 38.54], [-5.52, 1.94, 38.54], [-4.61, 0.66, 37.06], [-6.42, 3.24, 37.09], [-8.25, 4.51, 37.1], [-3.67, 3.22, 35.55], [-7.36, 0.67, 35.63], [-5.51, 4.54, 35.6], [-4.59, 0.73, 34.1], [-6.43, 3.16, 34.18], [-8.24, 1.94, 34.06], [-7.33, 0.47, 32.74], [-3.88, 3.46, 32.64], [-5.62, 4.54, 32.84]], "relaxed_positions_A": [[-6.36, 5.06, 6.83], [-6.37, 1.98, 6.83], [-4.55, 0.95, 8.4], [-4.55, 3.52, 9.32], [-6.37, 0.94, 10.27], [-6.36, 3.52, 11.18], [-4.55, 2.47, 12.74], [-4.55, 4.54, 12.76], [-6.36, 1.09, 15.78], [-6.36, 3.15, 15.8], [-4.55, 2.11, 17.36], [-4.55, 4.68, 18.26], [-6.36, 2.11, 19.23], [-6.36, 4.68, 20.13], [-4.55, 3.64, 21.69], [-4.55, 0.56, 21.7], [-6.36, 2.25, 24.72], [-6.36, 4.31, 24.74], [-4.55, 3.27, 26.3], [-4.61, 0.71, 27.21], [-6.37, 3.27, 28.18], [-6.32, 0.72, 29.17], [-4.4, 4.55, 30.41], [-4.47, 1.98, 30.63], [-2.73, 5.06, 6.83], [-2.73, 1.98, 6.83], [-0.91, 0.95, 8.4], [-0.91, 3.52, 9.32], [-2.73, 0.94, 10.27], [-2.73, 3.52, 11.18], [-0.91, 2.47, 12.74], [-0.91, 4.54, 12.76], [-2.73, 1.09, 15.78], [-2.73, 3.15, 15.8], [-0.91, 2.11, 17.36], [-0.91, 4.68, 18.26], [-2.73, 2.11, 19.23], [-2.73, 4.68, 20.13], [-0.91, 3.64, 21.69], [-0.91, 0.56, 21.7], [-2.73, 2.25, 24.72], [-2.73, 4.31, 24.74], [-0.91, 3.27, 26.3], [-0.86, 0.71, 27.21], [-2.73, 3.28, 28.09], [-2.73, 0.77, 29.02], [-1.08, 4.53, 30.42], [-1.0, 1.97, 30.63], [-10.0, 5.06, 6.83], [-10.01, 1.98, 6.83], [-8.18, 0.95, 8.4], [-8.18, 3.52, 9.32], [-10.0, 0.94, 10.27], [-10.0, 3.52, 11.18], [-8.18, 2.47, 12.74], [-8.18, 4.54, 12.76], [-10.0, 1.09, 15.78], [-10.0, 3.15, 15.8], [-8.18, 2.11, 17.36], [-8.18, 4.68, 18.26], [-10.0, 2.11, 19.23], [-10.0, 4.68, 20.13], [-8.18, 3.64, 21.69], [-8.18, 0.56, 21.7], [-10.0, 2.25, 24.72], [-10.0, 4.31, 24.74], [-8.18, 3.27, 26.3], [-8.19, 0.71, 27.32], [-10.0, 3.27, 28.2], [-10.07, 0.7, 29.16], [-8.21, 4.53, 30.65], [-8.2, 1.96, 30.81], [-9.22, 3.51, 44.29], [-1.79, 0.41, 44.3], [-0.05, 4.53, 44.43], [-10.02, 0.75, 43.01], [-0.98, 3.17, 43.01], [-8.23, 1.96, 43.13], [-1.89, 0.67, 41.55], [-9.13, 3.25, 41.55], [-0.05, 4.53, 41.53], [-0.95, 3.26, 40.04], [-10.06, 0.66, 40.04], [-8.23, 4.53, 40.04], [-1.85, 0.72, 38.59], [-9.16, 3.21, 38.59], [-0.05, 1.96, 38.59], [-10.08, 0.65, 37.14], [-0.96, 3.25, 37.11], [-2.78, 4.53, 37.1], [-9.11, 3.23, 35.65], [-1.9, 0.68, 35.59], [-0.06, 4.5, 35.63], [-10.07, 0.74, 34.21], [-0.95, 3.19, 34.12], [-2.77, 1.96, 33.9], [-1.68, 0.46, 32.62], [-9.13, 3.44, 32.82], [-10.84, 4.51, 32.86], [-3.76, 3.51, 44.29], [-7.25, 0.41, 44.3], [-5.51, 4.53, 44.43], [-4.57, 0.75, 43.01], [-6.44, 3.17, 43.01], [-2.77, 1.96, 43.13], [-7.34, 0.67, 41.55], [-3.67, 3.25, 41.55], [-5.51, 4.53, 41.53], [-6.41, 3.26, 40.04], [-4.6, 0.66, 40.04], [-2.78, 4.53, 40.04], [-7.3, 0.72, 38.59], [-3.71, 3.21, 38.59], [-5.5, 1.96, 38.59], [-4.6, 0.67, 37.11], [-6.39, 3.27, 37.14], [-8.23, 4.53, 37.14], [-3.65, 3.24, 35.59], [-7.35, 0.68, 35.65], [-5.48, 4.56, 35.62], [-4.59, 0.72, 34.13], [-6.38, 3.18, 34.21], [-8.22, 1.95, 34.09], [-7.29, 0.51, 32.76], [-3.84, 3.49, 32.66], [-5.6, 4.54, 32.85]], "largest_force_eV_per_A": 0.054}, "notes_on_the_results": {"warnings": ["The Fermi level has reached r²SCAN's own conduction band, whose carriers hold it back, so the barriers are less sure. The edges are read just behind the relaxed atoms."]}, "run_times": ["structure search with the learned potential PET-MAD and D3 (126 atoms): 137 s on 16 vCPUs (Intel Xeon).", "r²SCAN+rVV10 potentials and edges of a bulk crystal in our DFT code (8 atoms): 8 s on 16 vCPUs (AMD EPYC).", "HSE06 band edges of a bulk crystal in our DFT code (8 atoms): 9 s on 16 vCPUs (AMD EPYC).", "r²SCAN+rVV10 relaxation of a slab in our DFT code, 3 runs (54 to 126 atoms): 80 to 446 s each on 16 vCPUs (Intel Xeon).", "r²SCAN+rVV10 single point of a slab in our DFT code, 3 runs (54 to 126 atoms): 53 to 348 s each on 16 vCPUs (Intel Xeon)."]}